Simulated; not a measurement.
{"formula": "Fr5IBr4", "space_group": "Immm", "property": "orbital make-up of the electronic states", "method": {"name": "r²SCAN+rVV10, with Löwdin's projections of the states", "program": "our DFT code", "known_error": "In our tests on 61 crystals, our DFT code and VASP agreed within 0.05 eV on a centre and 1 point on a share nine times in ten, but another choice of orbitals often changes a share by 10 to 60% of itself, and typically moves a centre by 0.1 eV, or by 0.3 for an early metal's d and 0.7 for a metal's p."}, "notes": ["Our DFT code projects the states on free atoms' orbitals, made orthogonal by Löwdin's method, and our own script averages over energy, so counts and shares are approximate.", "A shell's centre is the mean energy of the middle 80% of its filled states, over all its element's atoms, and its marks are the means around their 10% and 90% points. Its count includes its share of the bonds, so a formally empty shell has one too.", "Energies are from the valence-band top, and states are counted down to −17 eV. A shell may have gaps between its marks, so its centre is a mean and needn't be a level. Weight in a distant band can pull a mark far out, and the centre too.", "The shares of the highest filled and the lowest empty state are means over any states that are degenerate with them. Those within 0.3 eV can differ, since a flatter band nearby can outweigh that state.", "These states are calculated without spin–orbit coupling, which would split Br 4p and I 5p.", "The remaining notes are on the crystal's structure and ground state.", "Nearly all the compounds of Fr from which the hull is built are copies of like elements' compounds, so a missing competing phase is likelier than usual.", "The gap of a halide in r²SCAN+rVV10 is typically 25 to 35% too narrow, by our tests.", "With spin–orbit coupling a gap in r²SCAN+rVV10 is usually too narrow, so it needn't be nearer the real one than the gap without."], "caution": "Some of these results are doubtful; see the notes after them.", "values": {"filled_shells": {"I 5p": {"electrons_per_atom": 5.7, "centre_eV": -0.37, "lower_mark_eV": -0.9, "upper_mark_eV": -0.1}, "Br 4p": {"electrons_per_atom": 5.8, "centre_eV": -0.75, "lower_mark_eV": -1.1, "upper_mark_eV": -0.5}}, "shares_within_0.3_eV_of_the_valence_band_top_percent": {"I 5p": 88, "Br 4p": 7, "the rest": 5}, "shares_within_0.3_eV_of_the_conduction_band_bottom_percent": {"Br 4p": 1, "the rest": 98}, "shares_of_the_highest_filled_state_percent": {"I 5p": 93, "the rest": 7}, "shares_of_the_lowest_empty_state_percent": {"the rest": 100}}, "structure": {"cell": {"a": 5.274, "b": 7.478, "c": 26.343}, "sites": [["Fr", "2a", 0, 0, 0], ["Fr", "4i", 0, 0, 0.1977], ["Fr", "4i", 0, 0, 0.3921], ["I", "2d", 0.5, 0, 0.5], ["Br", "4j", 0.5, 0, 0.0999], ["Br", "4j", 0.5, 0, 0.2953]], "relaxed_in": "r²SCAN+rVV10", "starting_structure": "a guess, made by putting other elements into another crystal's structure, with its cell estimated from like compounds, by learned potentials and a fit to DFT's volumes"}, "ground_state": {"method": "r²SCAN+rVV10", "program": "our DFT code", "energy_above_hull_meV_per_atom": 60, "magnetic_order": "none"}, "notes_on_the_results": {"notes": ["The rest of the states lies in shells that aren't named, such as most elements' outer s, or in no orbital, as between the atoms. At the conduction-band bottom it is so large that the named shells are a poor description. Most metals' empty p shells aren't projected on, so their neighbours' counts and shares take in part of that weight."]}, "run_times": {"this_property": ["Our DFT code, r²SCAN+rVV10 single point with density of states (10 atoms, 5×5×5 k-mesh, 11×11×11 k-mesh for the density of states): 2.4 min on 16 vCPUs (Intel Xeon)."]}}